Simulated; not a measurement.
{"series": "Paramagnetic pairs with Al on a site of Y in bixbyite Y₂O₃, at the charge +2", "what_changes": "its partner (a small v is a vacancy)", "about": "These values are gathered from the members' own records, and the series may have further members that aren't given here. A pair of members is compared in the methods that have both. The methods disagree on it if two put it in opposite orders, each by more than any stated margin, and it's otherwise too close to tell if one is within that margin. Signs are counted likewise. A percentage is null where the mean size is within the margin. Agreement between methods doesn't show that they're right.", "quantities": [{"quantity": "the principal hyperfine coupling of ¹⁷O, for the shell and along the axis where it's largest in HSE06, in MHz", "methods_and_checks": ["These are calculated by DFT in VASP, in HSE06, a dielectric-dependent PBE0, r²SCAN and PBEsol, all at HSE06's static structure, with no spin–orbit coupling. Even in the hybrids, a small isotropic part can be off by tens of per cent or more for that reason, as each record's tests on radicals show. Each cell has one k-point. For the same spin density a coupling goes as 1/S. Against measured couplings, HSE06's median error in size was 7% for nuclei other than transition-metal guests' own, which passed our check, and 39% for those, which missed it: d³ and d⁵ ions were too small, and the d⁷ and d⁸ ions of Co, Ni and Cu too large."], "members": [{"member": "H_i, S = 1/2", "note": "on site 2 of Y's 2 kinds (6 O at a mean 2.28 Å in the crystal)", "HSE06": -289.0, "DD-PBE0": -294.0, "r²SCAN": -310.0, "PBEsol": -199.0}, {"member": "N_O, S = 1/2", "note": "on site 2 of Y's 2 kinds (6 O at a mean 2.28 Å in the crystal)", "HSE06": -82.9, "DD-PBE0": -83.2, "r²SCAN": -94.2, "PBEsol": -73.7}, {"member": "Zr_Y, S = 1/2", "note": "on site 2 of Y's 2 kinds (6 O at a mean 2.28 Å in the crystal) and site 2 of Y's 2 kinds (6 O at a mean 2.28 Å in the crystal); a small coupling of Zr is rough", "HSE06": -283.0, "DD-PBE0": -288.0, "r²SCAN": -297.0, "PBEsol": -189.0}], "agreement": {"margin": 1.0, "all methods": {"on_each_member's_sign": {"agree": 3, "disagree": 0}, "on_each_pair's_order": {"agree": 3, "disagree": 0}}, "DD-PBE0 against HSE06": {"on_each_member's_sign": {"agree": 3, "disagree": 0}, "on_each_pair's_order": {"agree": 3, "disagree": 0}, "mean_difference": -3.43, "mean_absolute_difference_as_percent_of_the_mean_size": 1.6, "mean_absolute_difference_in_changes_between_members_as_percent_of_their_mean_size": 2.3}, "r²SCAN against HSE06": {"on_each_member's_sign": {"agree": 3, "disagree": 0}, "on_each_pair's_order": {"agree": 3, "disagree": 0}, "mean_difference": -15.4, "mean_absolute_difference_as_percent_of_the_mean_size": 7.1, "mean_absolute_difference_in_changes_between_members_as_percent_of_their_mean_size": 4.7}, "PBEsol against HSE06": {"on_each_member's_sign": {"agree": 3, "disagree": 0}, "on_each_pair's_order": {"agree": 3, "disagree": 0}, "mean_difference": 64.4, "mean_absolute_difference_as_percent_of_the_mean_size": 29.5, "mean_absolute_difference_in_changes_between_members_as_percent_of_their_mean_size": 41.1}}}, {"quantity": "the principal hyperfine coupling of ⁸⁹Y, for the shell and along the axis where it's largest in HSE06, in MHz", "methods_and_checks": ["These are calculated by DFT in VASP, in HSE06, a dielectric-dependent PBE0, r²SCAN and PBEsol, all at HSE06's static structure, with no spin–orbit coupling. Even in the hybrids, a small isotropic part can be off by tens of per cent or more for that reason, as each record's tests on radicals show. Each cell has one k-point. For the same spin density a coupling goes as 1/S. Against measured couplings, HSE06's median error in size was 7% for nuclei other than transition-metal guests' own, which passed our check, and 39% for those, which missed it: d³ and d⁵ ions were too small, and the d⁷ and d⁸ ions of Co, Ni and Cu too large."], "members": [{"member": "H_i, S = 1/2", "note": "on site 2 of Y's 2 kinds (6 O at a mean 2.28 Å in the crystal)", "HSE06": 8.88, "DD-PBE0": 8.93, "r²SCAN": 8.99, "PBEsol": 7.52}, {"member": "N_O, S = 1/2", "note": "on site 2 of Y's 2 kinds (6 O at a mean 2.28 Å in the crystal)", "HSE06": -7.49, "DD-PBE0": -7.44, "r²SCAN": -8.86, "PBEsol": -9.35}, {"member": "Zr_Y, S = 1/2", "note": "on site 2 of Y's 2 kinds (6 O at a mean 2.28 Å in the crystal) and site 2 of Y's 2 kinds (6 O at a mean 2.28 Å in the crystal); a small coupling of Zr is rough", "HSE06": 9.42, "DD-PBE0": 9.46, "r²SCAN": 9.2, "PBEsol": 7.77}], "agreement": {"margin": 1.0, "all methods": {"on_each_member's_sign": {"agree": 3, "disagree": 0}, "on_each_pair's_order": {"agree": 2, "disagree": 0, "too_close_to_tell": 1}}, "DD-PBE0 against HSE06": {"on_each_member's_sign": {"agree": 3, "disagree": 0}, "on_each_pair's_order": {"agree": 2, "disagree": 0, "too_close_to_tell": 1}, "mean_difference": 0.0467, "mean_absolute_difference_as_percent_of_the_mean_size": 0.5, "mean_absolute_difference_in_changes_between_members_as_percent_of_their_mean_size": 0.1}, "r²SCAN against HSE06": {"on_each_member's_sign": {"agree": 3, "disagree": 0}, "on_each_pair's_order": {"agree": 2, "disagree": 0, "too_close_to_tell": 1}, "mean_difference": -0.493, "mean_absolute_difference_as_percent_of_the_mean_size": 6.6, "mean_absolute_difference_in_changes_between_members_as_percent_of_their_mean_size": 8.8}, "PBEsol against HSE06": {"on_each_member's_sign": {"agree": 3, "disagree": 0}, "on_each_pair's_order": {"agree": 2, "disagree": 0, "too_close_to_tell": 1}, "mean_difference": -1.62, "mean_absolute_difference_as_percent_of_the_mean_size": 18.9, "mean_absolute_difference_in_changes_between_members_as_percent_of_their_mean_size": 3.0}}}]}